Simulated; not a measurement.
{"property": "energy of slip along a plane", "host": "Be", "host_structure": "hcp", "slip": "slip by 1/3[-1 2 -1 0] on (1 0 -1 0)", "series": ["The slip by 1/3[-1 2 -1 0] on (1 0 -1 0) in hcp crystals", "Slip in hcp Be"], "definition": "It's the generalised stacking-fault energy: the excess over the perfect crystal, for each unit of area, as the crystal above a plane slips on that below. Its highest value is the unstable fault energy, and isn't a dislocation's Peierls barrier. On the straight path the atoms and the cell relax only along the normal. Its second half mirrors its first. No atom relaxes along the vector, and the plane keeps its smallest cell, so a lower route may exist.", "method": "r²SCAN, with plane waves and PAW, in a leaning periodic cell of 22 atoms with no vacuum, and one slip plane in its 22 Å. The learned potential PET-MAD mapped 99 shifts, up to 0.8 Å to either side of the straight path. It found no route over 4% lower, and r²SCAN's top fell by under 2% when it was shaken and freed sideways. The plane waves faded out smoothly about a cutoff of 300 eV, with Gaussian smearing of 0.2 eV, and energies are taken to zero width. It was relaxed on 20×13×2 k-points, and its energy is on 38×24×4. The DFT code's search for lower electronic states ran on each final structure, and included magnetic ones. PBEsol, RPBE and LDA repeated the highest points as single points on r²SCAN's structures, at 300, 300 and 300 eV. The structures were scaled by 0.997 for PBEsol, 1.008 for RPBE and 0.984 for LDA, which brings the pure host to that functional's own volume. There is no spin–orbit coupling, and no vibration or temperature. Neighbours are listed out to 2.70 Å, or to 1.22 times the nearest one's distance if that is more.", "known_errors": "The energy of slip hasn't been checked against measurements. Cells half as long again moved six curves' tops by 0.3% on average. A search on a wider grid, with about four times the points, found no lower unbroken path for any of 20 curves drawn at random.", "geometry_r2SCAN": {"vector_in_the_printed_cells_ang": [-2.262, 0.0, 0.0], "its_length_ang": 2.262, "gap_between_the_atomic_planes_ang": 1.306}, "straight_path": {"highest_energy_mJ_per_m2": {"r2SCAN": 1092, "PBEsol": 1069, "RPBE": 1028, "LDA": 1114}, "its_share_of_the_vector": 0.5, "steepest_slope_r2SCAN_GPa": 15.77, "curve_r2SCAN": {"share_of_the_vector": [0.1, 0.2, 0.3, 0.4, 0.5], "energy_mJ_per_m2": [150, 484, 809, 1021, 1092], "restoring_stress_GPa": [12.13, 15.53, 12.14, 6.21, 0.0], "expansion_along_the_normal_ang": [0.2, 0.27, 0.29], "shortest_distance_across_the_plane_ang": ["Be–Be 2.19", "Be–Be 2.18", "Be–Be 2.20", "Be–Be 2.22", "Be–Be 2.23"]}, "at_the_highest_point_r2SCAN": {"on_the_coarser_mesh_mJ_per_m2": 1109, "nearest_inequivalent_atoms": [{"element": "Be", "height_ang": -5.37, "neighbours_ang": "6 Be at 2.210, 6 Be at 2.261"}, {"element": "Be", "height_ang": -4.73, "neighbours_ang": "6 Be at 2.211, 2 Be at 2.255, 2 Be at 2.262, 2 Be at 2.279"}, {"element": "Be", "height_ang": -3.42, "neighbours_ang": "2 Be at 2.195, 6 Be at 2.216, 4 Be at 2.261"}, {"element": "Be", "height_ang": -2.75, "neighbours_ang": "2 Be at 2.157, 4 Be at 2.217, 2 Be at 2.262, 2 Be at 2.279, 2 Be at 2.346"}, {"element": "Be", "height_ang": -1.54, "neighbours_ang": "2 Be at 2.157, 2 Be at 2.195, 1 Be at 2.225, 2 Be at 2.262, 4 Be at 2.276"}, {"element": "Be", "height_ang": -0.69, "neighbours_ang": "1 Be at 2.225, 2 Be at 2.262, 4 Be at 2.276, 2 Be at 2.346, 4 Be at 2.524"}], "cell_ang": [[2.262, 0.0, 0.0], [0.0, 3.57, 0.0], [0.0, 0.0, 21.839]], "atoms_ang": ["Be 0.000 2.677 0.494", "Be 1.131 0.892 1.143", "Be 1.131 2.677 2.450", "Be 0.000 0.892 3.104", "Be 0.000 2.677 4.408", "Be 1.131 0.892 5.055", "Be 1.131 2.677 6.364", "Be 0.000 0.892 7.034", "Be 0.000 2.677 8.245", "Be 1.131 0.892 9.090", "Be 0.000 2.677 10.470", "Be 1.131 0.892 11.315", "Be 1.131 2.677 12.526", "Be 0.000 0.892 13.196", "Be 0.000 2.677 14.505", "Be 1.131 0.892 15.152", "Be 1.131 2.677 16.456", "Be 0.000 0.892 17.110", "Be 0.000 2.677 18.417", "Be 1.131 0.892 19.066", "Be 1.131 2.677 20.373", "Be 0.000 0.892 21.026"]}}, "perfect_crystal_r2SCAN": {"space_group": "P6_3/mmc (194)", "unstrained_cell_to_which_the_indices_refer": {"a_ang": 2.262, "b_ang": 2.262, "c_ang": 3.57, "alpha": 90.0, "beta": 90.0, "gamma": 120.0}, "bulk_modulus_at_fixed_shape_and_sites_GPa": 125, "atoms": [{"element": "Be", "neighbours_ang": "6 Be at 2.211, 6 Be at 2.262"}]}, "run_times": ["r²SCAN relaxation of the perfect crystal, in the DFT code (2 atoms): 10 s on 8 vCPUs (AMD EPYC).", "a search of paths of slip on the learned potential PET-MAD (14 atoms): 23 s on 16 vCPUs (AMD EPYC).", "r²SCAN single points of the perfect crystal, in the DFT code (22 atoms): 38 s on 8 vCPUs (AMD EPYC).", "r²SCAN relaxations and single points along a slip, in the DFT code, 2 runs (22 atoms): 182 to 260 s each on 16 vCPUs (AMD EPYC, Intel Xeon).", "PBEsol search for the perfect crystal's volume, in the DFT code (2 atoms): 5 s on 8 vCPUs (AMD EPYC).", "PBEsol single points on r²SCAN's structures, in the DFT code (22 atoms): 40 s on 16 vCPUs (Intel Xeon 6975P-C).", "RPBE search for the perfect crystal's volume, in the DFT code (2 atoms): 5 s on 8 vCPUs (AMD EPYC).", "RPBE single points on r²SCAN's structures, in the DFT code (22 atoms): 49 s on 16 vCPUs (AMD EPYC).", "LDA search for the perfect crystal's volume, in the DFT code (2 atoms): 4 s on 8 vCPUs (AMD EPYC).", "LDA single points on r²SCAN's structures, in the DFT code (22 atoms): 22 s on 16 vCPUs (AMD EPYC)."]}